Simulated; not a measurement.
{"series": "Ordered monolayers: R–SH → RS* + ½ H₂; bare RuAl(110); 3.19 molecules per nm²", "what_changes": "the tail", "about": "These values are gathered from the members' own records, and the series may have further members that aren't given here. A pair of members is compared in the methods that have both. The methods disagree on it if two put it in opposite orders, each by more than any stated margin, and it's otherwise too close to tell if one is within that margin. Signs are counted likewise. A percentage is null where the mean size is within the margin. Agreement between methods doesn't show that they're right.", "quantities": [{"quantity": "the energy of the equation, per molecule, in eV", "methods_and_checks": ["Plane-wave PAW DFT in VASP 6.6.1, at 0 K with no vibrations. rev-vdW-DF2 relaxed the structures, and r²SCAN+rVV10, optB88-vdW and BEEF-vdW are single points on those. These calculations missed our marks against measured monolayers, as their changes of work function are off by 69 to 87%, mostly too negative, and their energies are unchecked. A second, harder search of 55 random layers found a packing over 0.1 eV lower for 3 of them, by up to 0.3 eV (16%). It moved their changes of work function, which depend strongly on the packing, by about 0.14 eV (12%) on average, and by up to 1.6 eV."], "members": [{"member": "R = ethyl", "rev-vdW-DF2": -2.18, "r²SCAN+rVV10": -2.26, "optB88-vdW": -2.15, "BEEF-vdW": -1.78}, {"member": "R = butyl", "rev-vdW-DF2": -2.44, "r²SCAN+rVV10": -2.56, "optB88-vdW": -2.45, "BEEF-vdW": -1.93}, {"member": "R = 1H,1H,2H,2H-perfluorohexyl", "rev-vdW-DF2": -2.65, "r²SCAN+rVV10": -2.86, "optB88-vdW": -2.83, "BEEF-vdW": -2.34}, {"member": "R = pentafluorophenyl", "rev-vdW-DF2": -2.24, "r²SCAN+rVV10": -2.46, "optB88-vdW": -2.34, "BEEF-vdW": -1.86}, {"member": "R = phenyl", "note": "A ring has leant over, and binds the metal through its own carbons, so its values are unlike an upright layer's, which in BEEF-vdW is often the lower.", "rev-vdW-DF2": -2.79, "r²SCAN+rVV10": -2.97, "optB88-vdW": -2.64, "BEEF-vdW": -1.97}, {"member": "R = benzyl", "note": "A ring has leant over, and binds the metal through its own carbons, so its values are unlike an upright layer's, which in BEEF-vdW is often the lower.", "rev-vdW-DF2": -2.83, "r²SCAN+rVV10": -2.99, "optB88-vdW": -2.73, "BEEF-vdW": -2.01}, {"member": "R = octyl", "rev-vdW-DF2": -2.76, "r²SCAN+rVV10": -2.88, "optB88-vdW": -2.91, "BEEF-vdW": -2.25}, {"member": "R = 11-aminoundecyl", "rev-vdW-DF2": -3.06, "r²SCAN+rVV10": -3.19, "optB88-vdW": -3.35, "BEEF-vdW": -2.45}, {"member": "R = 11-hydroxyundecyl", "rev-vdW-DF2": -3.03, "r²SCAN+rVV10": -3.19, "optB88-vdW": -3.32, "BEEF-vdW": -2.35}, {"member": "R = undec-10-enyl", "rev-vdW-DF2": -2.88, "r²SCAN+rVV10": -3.0, "optB88-vdW": -3.11, "BEEF-vdW": -2.35}, {"member": "R = undecyl", "rev-vdW-DF2": -2.99, "r²SCAN+rVV10": -3.08, "optB88-vdW": -3.23, "BEEF-vdW": -2.49}, {"member": "R = 12,12,12-trifluorododecyl", "rev-vdW-DF2": -3.07, "r²SCAN+rVV10": -3.23, "optB88-vdW": -3.4, "BEEF-vdW": -2.52}, {"member": "R = biphenyl-4-yl", "note": "A ring has leant over, and binds the metal through its own carbons, so its values are unlike an upright layer's, which in BEEF-vdW is often the lower.", "rev-vdW-DF2": -2.86, "r²SCAN+rVV10": -3.01, "optB88-vdW": -2.92, "BEEF-vdW": -2.04}, {"member": "R = dodecyl", "rev-vdW-DF2": -3.06, "r²SCAN+rVV10": -3.17, "optB88-vdW": -3.34, "BEEF-vdW": -2.5}, {"member": "R = octadecyl", "rev-vdW-DF2": -3.6, "r²SCAN+rVV10": -3.72, "optB88-vdW": -4.1, "BEEF-vdW": -2.92}], "agreement": {"margin": 0.1, "all methods": {"on_each_member's_sign": {"agree": 15, "disagree": 0}, "on_each_pair's_order": {"agree": 69, "disagree": 6, "too_close_to_tell": 30}}, "r²SCAN+rVV10 against rev-vdW-DF2": {"on_each_member's_sign": {"agree": 15, "disagree": 0}, "on_each_pair's_order": {"agree": 80, "disagree": 0, "too_close_to_tell": 25}, "mean_difference": -0.142, "mean_absolute_difference_as_percent_of_the_mean_size": 5.0, "mean_absolute_difference_in_changes_between_members_as_percent_of_their_mean_size": 11.7}, "optB88-vdW against rev-vdW-DF2": {"on_each_member's_sign": {"agree": 15, "disagree": 0}, "on_each_pair's_order": {"agree": 81, "disagree": 1, "too_close_to_tell": 23}, "mean_difference": -0.159, "mean_absolute_difference_as_percent_of_the_mean_size": 6.9, "mean_absolute_difference_in_changes_between_members_as_percent_of_their_mean_size": 52.0}, "BEEF-vdW against rev-vdW-DF2": {"on_each_member's_sign": {"agree": 15, "disagree": 0}, "on_each_pair's_order": {"agree": 72, "disagree": 3, "too_close_to_tell": 30}, "mean_difference": 0.579, "mean_absolute_difference_as_percent_of_the_mean_size": 20.5, "mean_absolute_difference_in_changes_between_members_as_percent_of_their_mean_size": 46.7}}}, {"quantity": "the change of work function, in eV", "methods_and_checks": ["Plane-wave PAW DFT in VASP 6.6.1, at 0 K with no vibrations. rev-vdW-DF2 relaxed the structures, and r²SCAN+rVV10, optB88-vdW and BEEF-vdW are single points on those. These calculations missed our marks against measured monolayers, as their changes of work function are off by 69 to 87%, mostly too negative, and their energies are unchecked. A second, harder search of 55 random layers found a packing over 0.1 eV lower for 3 of them, by up to 0.3 eV (16%). It moved their changes of work function, which depend strongly on the packing, by about 0.14 eV (12%) on average, and by up to 1.6 eV."], "members": [{"member": "R = ethyl", "rev-vdW-DF2": -1.07, "r²SCAN+rVV10": -1.09, "optB88-vdW": -1.04, "BEEF-vdW": -0.95}, {"member": "R = butyl", "rev-vdW-DF2": -1.16, "r²SCAN+rVV10": -1.19, "optB88-vdW": -1.13, "BEEF-vdW": -1.05}, {"member": "R = 1H,1H,2H,2H-perfluorohexyl", "rev-vdW-DF2": 0.25, "r²SCAN+rVV10": 0.24, "optB88-vdW": 0.28, "BEEF-vdW": 0.36}, {"member": "R = pentafluorophenyl", "rev-vdW-DF2": 0.26, "r²SCAN+rVV10": 0.21, "optB88-vdW": 0.31, "BEEF-vdW": 0.41}, {"member": "R = phenyl", "note": "A ring has leant over, and binds the metal through its own carbons, so its values are unlike an upright layer's, which in BEEF-vdW is often the lower.", "rev-vdW-DF2": -1.27, "r²SCAN+rVV10": -1.3, "optB88-vdW": -1.23, "BEEF-vdW": -1.14}, {"member": "R = benzyl", "note": "A ring has leant over, and binds the metal through its own carbons, so its values are unlike an upright layer's, which in BEEF-vdW is often the lower.", "rev-vdW-DF2": -1.37, "r²SCAN+rVV10": -1.4, "optB88-vdW": -1.33, "BEEF-vdW": -1.24}, {"member": "R = octyl", "rev-vdW-DF2": -1.04, "r²SCAN+rVV10": -1.07, "optB88-vdW": -1.0, "BEEF-vdW": -0.94}, {"member": "R = 11-aminoundecyl", "rev-vdW-DF2": -1.0, "r²SCAN+rVV10": -1.02, "optB88-vdW": -0.97, "BEEF-vdW": -0.9}, {"member": "R = 11-hydroxyundecyl", "rev-vdW-DF2": -1.14, "r²SCAN+rVV10": -1.16, "optB88-vdW": -1.1, "BEEF-vdW": -1.03}, {"member": "R = undec-10-enyl", "rev-vdW-DF2": -0.93, "r²SCAN+rVV10": -0.95, "optB88-vdW": -0.91, "BEEF-vdW": -0.83}, {"member": "R = undecyl", "rev-vdW-DF2": -1.04, "r²SCAN+rVV10": -1.06, "optB88-vdW": -1.01, "BEEF-vdW": -0.94}, {"member": "R = 12,12,12-trifluorododecyl", "rev-vdW-DF2": -0.09, "r²SCAN+rVV10": -0.1, "optB88-vdW": -0.05, "BEEF-vdW": 0.0}, {"member": "R = biphenyl-4-yl", "note": "A ring has leant over, and binds the metal through its own carbons, so its values are unlike an upright layer's, which in BEEF-vdW is often the lower.", "rev-vdW-DF2": -1.15, "r²SCAN+rVV10": -1.17, "optB88-vdW": -1.11, "BEEF-vdW": -1.03}, {"member": "R = dodecyl", "rev-vdW-DF2": -1.04, "r²SCAN+rVV10": -1.06, "optB88-vdW": -1.01, "BEEF-vdW": -0.95}, {"member": "R = octadecyl", "rev-vdW-DF2": -1.04, "r²SCAN+rVV10": -1.06, "optB88-vdW": -1.01, "BEEF-vdW": -0.94}], "agreement": {"margin": 0.3, "all methods": {"on_each_member's_sign": {"agree": 12, "disagree": 0, "too_close_to_tell": 3}, "on_each_pair's_order": {"agree": 41, "disagree": 0, "too_close_to_tell": 64}}, "r²SCAN+rVV10 against rev-vdW-DF2": {"on_each_member's_sign": {"agree": 12, "disagree": 0, "too_close_to_tell": 3}, "on_each_pair's_order": {"agree": 45, "disagree": 0, "too_close_to_tell": 60}, "mean_difference": -0.0233, "mean_absolute_difference_as_percent_of_the_mean_size": 2.5, "mean_absolute_difference_in_changes_between_members_as_percent_of_their_mean_size": 1.9}, "optB88-vdW against rev-vdW-DF2": {"on_each_member's_sign": {"agree": 12, "disagree": 0, "too_close_to_tell": 3}, "on_each_pair's_order": {"agree": 45, "disagree": 0, "too_close_to_tell": 60}, "mean_difference": 0.0347, "mean_absolute_difference_as_percent_of_the_mean_size": 3.8, "mean_absolute_difference_in_changes_between_members_as_percent_of_their_mean_size": 1.5}, "BEEF-vdW against rev-vdW-DF2": {"on_each_member's_sign": {"agree": 12, "disagree": 0, "too_close_to_tell": 3}, "on_each_pair's_order": {"agree": 41, "disagree": 0, "too_close_to_tell": 64}, "mean_difference": 0.111, "mean_absolute_difference_as_percent_of_the_mean_size": 12.0, "mean_absolute_difference_in_changes_between_members_as_percent_of_their_mean_size": 3.6}}}]}